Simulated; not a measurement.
{"formula": "CsCaZrF7", "space_group": "Cmcm", "property": "orbital make-up of the electronic states", "method": {"name": "r²SCAN, with Löwdin's projections of the states", "program": "our DFT code", "known_error": "In our tests on 61 crystals, our DFT code and VASP agreed within 0.05 eV on a centre and 1 point on a share nine times in ten, but another choice of orbitals often changes a share by 10 to 60% of itself, and typically moves a centre by 0.1 eV, or by 0.3 for an early metal's d and 0.7 for a metal's p."}, "notes": ["Our DFT code projects the states on free atoms' orbitals, made orthogonal by Löwdin's method, and our own script averages over energy, so counts and shares are approximate.", "A shell's centre is the mean energy of the middle 80% of its filled states, over all its element's atoms, and its marks are the means around their 10% and 90% points. Its count includes its share of the bonds, so a formally empty shell has one too.", "What a shell has below the lowest energy that is counted, as in the 2s bands of N, O and F, is left out, so its count can be short.", "Energies are from the valence-band top, and states are counted down to −12 eV, or −17 for Cs 5p. A shell may have gaps between its marks, so its centre is a mean and needn't be a level. Weight in a distant band can pull a mark far out, and the centre too.", "The shares of the highest filled and the lowest empty state are means over any states that are degenerate with them. Those within 0.3 eV can differ, since a flatter band nearby can outweigh that state.", "The rest of the states lies in shells that aren't named, such as most elements' outer s, or in no orbital, as between the atoms. Most metals' empty p shells aren't projected on, so their neighbours' counts and shares take in part of that weight.", "The empty d shell of Ca is projected on for the shares, and not for the counts.", "The empty d shell of Cs isn't projected on, so the other atoms' shares take in part of that weight.", "The d shell of Ca is wide enough to take in part of the neighbours' states, so its weight in the filled states can be too high.", "These states are calculated without spin–orbit coupling, which would split Cs 5p.", "The remaining notes are on the crystal's structure and ground state.", "The gap of a halide in r²SCAN is typically 25 to 35% too narrow, by our tests."], "structure": {"cell": {"a": 6.886, "b": 11.402, "c": 8.632}, "sites": [["Cs", "4a", 0, 0, 0], ["Ca", "4c", 0, 0.3099, 0.25], ["Zr", "4c", 0, 0.692, 0.25], ["F", "4c", 0, 0.5116, 0.25], ["F", "8f", 0, 0.301, 0.5146], ["F", "8g", 0.1758, 0.8435, 0.25], ["F", "8g", 0.2067, 0.1442, 0.25]], "relaxed_in": "r²SCAN", "starting_structure": "a guess, made by putting other elements into another crystal's structure, and relaxing or resizing it with learned potentials"}, "values": {"filled_shells": {"Cs 5p": {"electrons_per_atom": 6.0, "centre_eV": -4.13, "lower_mark_eV": -4.4, "upper_mark_eV": -2.4}, "Zr 4d": {"electrons_per_atom": 1.5, "centre_eV": -2.74, "lower_mark_eV": -3.6, "upper_mark_eV": -2.1}, "F 2p": {"electrons_per_atom": 5.7, "centre_eV": -1.61, "lower_mark_eV": -3.0, "upper_mark_eV": -0.5}}, "shares_within_0.3_eV_of_the_valence_band_top_percent": {"F 2p": 98, "Ca 3d": 1, "the rest": 1}, "shares_within_0.3_eV_of_the_conduction_band_bottom_percent": {"Zr 4d": 82, "F 2p": 13, "Ca 3d": 2, "the rest": 3}, "shares_of_the_highest_filled_state_percent": {"F 2p": 99, "Ca 3d": 1}, "shares_of_the_lowest_empty_state_percent": {"Zr 4d": 79, "F 2p": 10, "Ca 3d": 8, "the rest": 3}}, "ground_state": {"method": "r²SCAN", "program": "our DFT code", "energy_above_hull_meV_per_atom": 0, "magnetic_order": "none"}, "notes_on_the_results": {"notes": ["The highest energy at which Cs 5p holds most of the states is −3.91 eV, and the next band begins 0.25 eV above that."]}, "run_times": {"this_property": ["Our DFT code, r²SCAN single point with density of states, 2 runs (20 atoms, 75 k-points, 700-point k-mesh for the density of states): 33 to 41 s each on 16 vCPUs (Intel Xeon).", "Of these, the runs added for the analysis of the shells (methods run: r²SCAN) used 8.8 vCPU-minutes.", "Of these, the runs added for the analysis of the band edges (methods run: r²SCAN) used 11 vCPU-minutes.", "A calculation may also rest on runs that weren't added for it."]}}